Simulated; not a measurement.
{"film": "amorphous In–Zn oxide (In:Zn = 1:3)", "defect": "an oxygen vacancy", "series": "Oxygen vacancies in amorphous In–Zn oxide (In:Zn = 1:3), from site to site", "method": "Plane-wave PAW DFT in our DFT code, at the one k-point (¼, ¼, ¼) and at the film's own fixed lattice. r²SCAN found the structures, with the middle of a smooth cutoff at 330 eV in the searches and then at 540 eV. HSE06, DD-PBE0 and HISS are single points at those structures, at 510 eV. DD-PBE0 has 1/ε∞ = 0.252 of exact exchange, by the film's calculated ε∞, and HISS is a double range-separated hybrid. An even number of electrons was relaxed without spin, and then tested for a lower magnetic state in r²SCAN, but in the hybrids only at saddles with a narrow gap. \"HSE06, relaxed\" is no single point, but has each structure converged again in HSE06. At each charge DFT relaxed starting structures about the site, and for a full shell that stayed there a learned potential proposed more. The lowest form at the site was taken, which needn't be the lowest in the cell. Where hops were searched, it then settled, step by step, into any lower minimum that it reaches with its electrons kept, either over less than 0.2 eV or, if that minimum is no hop away, by a way no higher than its lowest hop. Values are for the settled form unless they say otherwise. A vacancy lies at that O site of the perfect film which is left over when all O are matched to those by the least movement, so it can move while trapped electrons stay on some of the same metals. An ionised one often settles at another site, and its main level then includes that move. Annealing, which wasn't done, would let an ionised one find lower sites and the glass close up further about it, and so raise its levels. A hop moves an O or H by over 1.5 Å to another site, or changes what an H is bonded to. It keeps any trapped electrons at every minimum and saddle on its way, and in r²SCAN has a barrier back of at least 0.15 eV. Its barrier is r²SCAN's highest saddle over the start, with no zero-point energy or correction for images. Where it has several, those within 0.1 eV of that one were tested too, and some lower ones, as where its prefactor is large. Its rate adds the waiting time over any of them that lengthens the wait by a quarter or more in some method. An untested one may still be the slowest. A rate is along that one way, and counts no time in any minimum but the start. A hop's end may fall further. A single hop may be undone, so these aren't the activation energies of diffusion. Climbing-image nudged elastic bands (NEBs) ran towards the likeliest neighbouring minima. A saddle was sought at each hump, and any that converged was relaxed down both sides, until saddles, or NEBs with no hump, joined the two ends, or a few rounds had run. The lowest hops found are given, with each sort of end in turn. Rates are from harmonic transition-state theory with quantum modes and no thermal expansion, times Skodje and Truhlar's tunnelling factor for a parabolic barrier. A prefactor is one saddle's rate divided by exp(−barrier/kT), so it includes the zero-point energy, which the barrier leaves out. Every method's rate has r²SCAN's prefactor, in which any other mode within 15 cm⁻¹ of zero counts as 15. The modes are the whole cell's, at the lower cutoff. Structures and charges are r²SCAN's. In, Ga and Zn count as bonded to O within 2.65, 2.35 and 2.5 Å, and to H within 2.45, 2.2 and 2.25. A bond to O is broken or made if it passes that by 0.15 Å on both sides. Coordinates are in Å from the O, the vacant site, the H or the middle of two H.", "film's_making": "The film is modelled by 7 cubic, periodic and stoichiometric cells of 153 atoms, with no surface and no hydrogen of their own. A learned potential cooled each from a melt, at 30 K/ps from 1,900 to 700 K, at no pressure. Most compositions were cooled more slowly, but those like this one then tend to crystallise. 3 more of this film's cells were dropped for beginning to crystallise. r²SCAN relaxed the cells to zero pressure, though a cube keeps a shear stress of about 1 GPa, and aged them: it put a vacancy (neutral, and +2) or a proton at each O, or a hydride beside each metal atom, relaxed, undid that and relaxed again, and kept any form that was over 0.04 eV lower with no O–O or metal–metal bond. A wider search can still find lower ones. A sputtered or ALD film isn't made so, and its structure may differ.", "known_errors": "At 34 sites r²SCAN's search was repeated with twice the effort and another seed. Of their 50 lowest barriers, 37 stayed within 0.05 eV. The rest moved by a median of 24%, and three several-fold, mostly as the defect began in another form. At the full cutoff and with opposite finite differences, 12 hops' r²SCAN prefactors moved by 0.08 of a decade (root mean square; 20%), but the harmonic approximation itself wasn't tested. Converged again in cells eight times as large, in r²SCAN at the lower cutoff, 61 barriers moved by 0.10 eV (root mean square; 12% of their mean), and most where the defect rearranges the film widely. Nine more had saddles whose filled level lay over r²SCAN's conduction edge or within 0.3 eV of it, and at least four of those ionised. Even with their electrons kept at the defect, the nine fell by 25% on average (17% in HSE06 at those structures), and two by over 75%. At the same structures, 31 r²SCAN barriers differed in VASP by 0.05 eV (root mean square; 6%). Against the RPA at the same structures, 36 barriers of defects with H were on average 12% lower in r²SCAN, and 7 to 8% in HSE06 and DD-PBE0, while HISS's scattered by 12%. For 24 of bare vacancies, the root mean square difference was 5% in HSE06 and DD-PBE0, 10% in r²SCAN and 14% in HISS. ", "lab_check": "We found no measured barrier or rate that is known to be this defect's, so these values are unchecked. Models of films' anneals and transistors' drift that were built on like calculations have missed their tests against measurements.", "cell": {"atoms": "In18 Zn54 O81", "side_Å": 12.42, "film's_density_g/cm³": 6.03}, "site": "cell 7, site 131 (InZn3), an O that was chosen at random, apart from its cell's others", "charges": [{"charge": "+2", "start": {"vacant_O_site_in_the_perfect_film,_which_isn't_the_chosen_one": {"its_metals_(and_how_many_O_each_has)": "Zn at 1.93 Å (4 O), Zn at 2.03 Å (5 O), In at 2.09 Å (5 O)", "Bader_charge_e": -1.26, "electron's_potential_energy_over_the_mean_at_O_eV": 0.62}}, "search": "24 relaxations at neighbouring places, 50 NEBs and 46 saddles", "hops": [{"hop": "the vacancy moves", "saddles_on_the_way": 1, "at_the_highest": "a rearrangement on the way", "film's_change": {"furthest_move": "O by 1.96 Å", "move_over_0.5_Å": "6 O and 1 In", "bonds_broken": "1 In–O and 3 Zn–O", "bonds_made": "2 In–O and 6 Zn–O"}, "saddle": {"its_unstable_mode_moves_most": "O", "moving_O's_metals": "Zn at 1.91 Å (5 O), Zn at 1.91 Å (5 O), In at 1.99 Å (5 O)", "atoms_within_3.5_Å_of_the_moving_O_xyz": "O 0.00 0.00 0.00; Zn 0.18 1.77 -0.69; Zn -1.63 0.27 0.97; In 1.05 -1.68 0.13; Zn 1.29 1.38 1.85; O -0.34 0.69 2.65; O 2.17 1.80 0.03; O -1.58 2.32 0.34; O -2.49 -1.36 -0.65; O 0.46 1.38 -2.61; O 0.37 -2.46 2.00; O 2.27 -1.35 -1.92; Zn -1.45 -2.62 -1.61; Zn -0.87 0.12 -3.30; Zn -0.56 -1.18 3.15; O -2.37 -1.14 2.22; O 0.17 -3.37 -0.79", "imaginary_wavenumber_cm⁻¹": 87}, "end": {"metals_about_the_emptied_site": "InZn3"}, "end_over_the_start_eV": {"r²SCAN": 0.34, "HSE06": 0.4, "DD-PBE0": 0.4, "HISS": 0.47, "HSE06, relaxed": 0.39}, "barrier_eV": {"r²SCAN": 0.53, "HSE06": 0.57, "DD-PBE0": 0.57, "HISS": 0.63, "HSE06, relaxed": 0.55}, "barrier's_range_across_methods": {"eV": 0.11, "percent_of_their_mean": 19}, "zero-point_change_eV": -0.02, "rates": {"100 °C": {"prefactor_THz": 32.0, "log10_of_the_rate_per_second": {"r²SCAN": 6.4, "HSE06": 5.9, "DD-PBE0": 5.8, "HISS": 4.9, "HSE06, relaxed": 6.0}, "range_in_decades": 1.5}, "250 °C": {"prefactor_THz": 32.0, "log10_of_the_rate_per_second": {"r²SCAN": 8.4, "HSE06": 8.1, "DD-PBE0": 8.0, "HISS": 7.4, "HSE06, relaxed": 8.2}, "range_in_decades": 1.0}, "400 °C": {"prefactor_THz": 32.0, "log10_of_the_rate_per_second": {"r²SCAN": 9.6, "HSE06": 9.3, "DD-PBE0": 9.2, "HISS": 8.8, "HSE06, relaxed": 9.4}, "range_in_decades": 0.8}}}, {"hop": "the vacancy moves", "saddles_on_the_way": 1, "film's_change": {"furthest_move": "O by 2.18 Å", "move_over_0.5_Å": "2 O and 1 Zn", "bonds_broken": "1 In–O and 4 Zn–O", "bonds_made": "2 In–O and 3 Zn–O"}, "saddle": {"its_unstable_mode_moves_most": "O", "moving_O's_metals": "Zn at 1.83 Å (4 O), Zn at 1.90 Å (4 O), In at 2.21 Å (5 O)", "atoms_within_3.5_Å_of_the_moving_O_xyz": "O 0.00 0.00 0.00; Zn 1.73 -0.11 0.56; Zn -1.71 -0.83 0.01; In -0.85 2.01 0.33; O -2.20 0.88 -1.01; Zn 1.11 -0.53 -2.38; O -1.99 -0.59 1.98; O 2.53 0.23 -1.32; Zn -0.26 -0.49 2.86; O 2.06 1.66 1.42; O 0.24 2.75 -1.31; Zn -1.05 1.63 -2.47; Zn 2.12 2.23 -1.45; O -1.17 2.24 2.36; O -2.24 -2.64 -0.42", "imaginary_wavenumber_cm⁻¹": 121}, "end": {"metals_about_the_emptied_site": "Zn4"}, "end_over_the_start_eV": {"r²SCAN": 0.69, "HSE06": 0.61, "DD-PBE0": 0.6, "HISS": 0.49, "HSE06, relaxed": 0.6}, "barrier_eV": {"r²SCAN": 1.16, "HSE06": 1.16, "DD-PBE0": 1.16, "HISS": 1.17, "HSE06, relaxed": 1.16}, "barrier's_range_across_methods": {"eV": 0.01, "percent_of_their_mean": 1}, "zero-point_change_eV": 0.01, "rates": {"100 °C": {"prefactor_THz": 2.5, "log10_of_the_rate_per_second": {"r²SCAN": -3.3, "HSE06": -3.3, "DD-PBE0": -3.3, "HISS": -3.4, "HSE06, relaxed": -3.3}, "range_in_decades": 0.2}, "250 °C": {"prefactor_THz": 2.7, "log10_of_the_rate_per_second": {"r²SCAN": 1.2, "HSE06": 1.2, "DD-PBE0": 1.2, "HISS": 1.1, "HSE06, relaxed": 1.3}, "range_in_decades": 0.1}, "400 °C": {"prefactor_THz": 2.8, "log10_of_the_rate_per_second": {"r²SCAN": 3.7, "HSE06": 3.7, "DD-PBE0": 3.7, "HISS": 3.7, "HSE06, relaxed": 3.8}, "range_in_decades": 0.1}}}, {"hop": "the vacancy moves", "saddles_on_the_way": 1, "film's_change": {"furthest_move": "O by 1.82 Å", "move_over_0.5_Å": "3 O and 1 Zn", "bonds_broken": "3 In–O and 2 Zn–O", "bonds_made": "2 In–O and 4 Zn–O"}, "saddle": {"its_unstable_mode_moves_most": "O", "moving_O's_metals": "Zn at 1.87 Å (4 O), Zn at 1.90 Å (4 O), In at 2.17 Å (5 O)", "atoms_within_3.5_Å_of_the_moving_O_xyz": "O 0.00 0.00 0.00; Zn -0.58 -1.00 -1.47; Zn 0.72 -0.58 1.66; In -0.09 1.95 -0.93; Zn 2.31 -0.33 -1.04; O -0.31 2.38 1.12; O -1.08 0.69 -2.43; Zn -2.04 1.39 1.29; O 1.17 -1.42 -2.29; O 2.73 1.45 -0.10; O -0.73 -1.68 2.53; O 1.41 0.83 2.79; O 1.88 -2.14 1.68; Zn 1.91 2.32 1.48; In -2.08 -2.36 1.19", "imaginary_wavenumber_cm⁻¹": 155}, "end": {"metals_about_the_emptied_site": "InZn3"}, "end_over_the_start_eV": {"r²SCAN": 1.2, "HSE06": 1.27, "DD-PBE0": 1.27, "HISS": 1.36, "HSE06, relaxed": 1.25}, "barrier_eV": {"r²SCAN": 1.4, "HSE06": 1.49, "DD-PBE0": 1.5, "HISS": 1.62, "HSE06, relaxed": 1.49}, "barrier's_range_across_methods": {"eV": 0.23, "percent_of_their_mean": 15}, "zero-point_change_eV": -0.03, "rates": {"100 °C": {"prefactor_THz": 60.0, "log10_of_the_rate_per_second": {"r²SCAN": -5.1, "HSE06": -6.4, "DD-PBE0": -6.4, "HISS": -8.2, "HSE06, relaxed": -6.3}, "range_in_decades": 3.1}, "250 °C": {"prefactor_THz": 59.0, "log10_of_the_rate_per_second": {"r²SCAN": 0.3, "HSE06": -0.6, "DD-PBE0": -0.6, "HISS": -1.9, "HSE06, relaxed": -0.5}, "range_in_decades": 2.2}, "400 °C": {"prefactor_THz": 58.0, "log10_of_the_rate_per_second": {"r²SCAN": 3.3, "HSE06": 2.6, "DD-PBE0": 2.6, "HISS": 1.6, "HSE06, relaxed": 2.6}, "range_in_decades": 1.7}}}]}, {"charge": "0", "start": {"vacant_O_site_in_the_perfect_film": {"its_metals_(and_how_many_O_each_has)": "Zn at 1.98 Å (4 O), Zn at 2.03 Å (5 O), Zn at 2.04 Å (4 O), In at 2.06 Å (5 O)", "Bader_charge_e": -1.28, "electron's_potential_energy_over_the_mean_at_O_eV": 0.02}, "trapped_electrons": {"of_the_highest_filled_level": "In with 4 O has 19% (and gains 0.70 e), Zn with 3 O has 11% (and gains 0.26 e), Zn with 4 O has 5% (and gains 0.11 e)", "closest_of_those_metals": "In–Zn at 2.85 Å, against 3.36 in the perfect film"}}, "search": "14 relaxations at neighbouring places, 13 NEBs and 12 saddles", "ionising": "It can give electrons to the conduction band. In r²SCAN the lowest such way found has its top 0.06 eV over the start. That is only an upper bound, and has no rate, since the band lies well over its true edge at this k-point. That way is lower than any hop that was found at this charge, so in r²SCAN it would probably ionise first.", "hops": [{"hop": "the vacancy moves", "saddles_on_the_way": 1, "film's_change": {"furthest_move": "O by 3.23 Å", "move_over_0.5_Å": "1 O", "bonds_broken": "1 In–O and 2 Zn–O", "bonds_made": "1 In–O and 2 Zn–O"}, "saddle": {"its_unstable_mode_moves_most": "O", "moving_O's_metals": "Zn at 1.93 Å (4 O), Zn at 2.03 Å (4 O), In at 2.25 Å (5 O)", "atoms_within_3.5_Å_of_the_moving_O_xyz": "O 0.00 0.00 0.00; Zn 1.36 -1.29 -0.48; Zn -0.56 0.94 1.71; In 1.48 1.69 -0.14; O -1.98 1.54 0.47; O 2.56 -0.07 0.52; Zn -0.61 -0.03 -2.64; Zn -2.85 -0.22 -0.04; In -0.43 -2.38 1.79; O 1.09 2.07 1.94; O -2.10 -2.15 0.53; O -2.20 -0.90 -1.93; Zn -1.45 2.38 -1.32; O 0.44 -2.92 -1.15; Zn -1.50 -2.65 -1.28; O 0.23 3.34 -0.93", "imaginary_wavenumber_cm⁻¹": 147}, "end": {"trapped_electrons": {"of_the_highest_filled_level": "Zn with 3 O has 16% (and gains 0.51 e), Zn with 3 O has 14% (and gains 0.38 e), Zn with 4 O has 7% (and gains 0.18 e)", "closest_of_those_metals": "Zn–Zn at 2.51 Å, against 2.93 in the perfect film"}, "metals_about_the_emptied_site": "InZn4"}, "end_over_the_start_eV": {"r²SCAN": 0.63, "HSE06": 0.63, "DD-PBE0": 0.63, "HISS": 0.7, "HSE06, relaxed": 0.62}, "barrier_eV": {"r²SCAN": 2.25, "HSE06": 2.52, "DD-PBE0": 2.57, "HISS": 3.0, "HSE06, relaxed": 2.52}, "barrier's_range_across_methods": {"eV": 0.75, "percent_of_their_mean": 29}, "zero-point_change_eV": -0.08, "rates": {"100 °C": {"prefactor_THz": 480.0, "log10_of_the_rate_per_second": {"DD-PBE0": -20.0}}, "250 °C": {"prefactor_THz": 390.0, "log10_of_the_rate_per_second": {"DD-PBE0": -10.1}}, "400 °C": {"prefactor_THz": 350.0, "log10_of_the_rate_per_second": {"DD-PBE0": -4.7}}}, "notes": ["At the saddle, in r²SCAN, HSE06, HISS and relaxed HSE06, the highest filled level lies over the conduction edge or within 0.3 eV of it, so in a larger cell the band may take its electrons.", "At the end, in r²SCAN, the highest filled level lies over the conduction edge or within 0.3 eV of it, so in a larger cell the band may take its electrons."]}], "notes": ["At the start, in r²SCAN, the highest filled level lies over the conduction edge or within 0.3 eV of it, so in a larger cell the band may take its electrons."]}], "note_on_the_runs": "A run of rough relaxations has up to four, with the time of all and the steps of the longest.", "run_times": ["rough r²SCAN relaxations of a search, in our DFT code, 14 runs (152 atoms): 62 to 422 s each on 8 vCPUs (AMD EPYC).", "rough r²SCAN bands, with their saddles and descents, in our DFT code, 63 runs (152 atoms): 110 to 1,873 s each on 8 vCPUs (AMD EPYC, Intel Xeon).", "r²SCAN saddle search and single point, in our DFT code, 5 runs (152 atoms): 259 to 455 s each on 8 vCPUs (AMD EPYC).", "single points in HSE06, DD-PBE0, HISS, with the search for lower states, in our DFT code, 8 runs (152 atoms): 32 to 80 s each on one H200.", "HSE06 saddle search and single point, in our DFT code, 4 runs (152 atoms): 20 to 27 s each on one H200.", "r²SCAN relaxation and single point, in our DFT code, 4 runs (152 atoms): 165 to 299 s each on 8 vCPUs (AMD EPYC).", "HSE06 relaxation and single point, in our DFT code, 4 runs (152 atoms): 17 to 29 s each on one H200.", "the whole cell's rough r²SCAN force constants, by finite differences, in our DFT code, 6 runs (152 atoms): 129 to 168 s each on one H200."]}